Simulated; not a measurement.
{"material": "P6₃/mmc Ti₂AlC(0001) on I-4 ZnGa₂S₄(100)", "family": "metals on semiconductors and insulators", "design": {"substrate": "ZnGa2S4", "film": "Ti2AlC", "fit": 1}, "method": "One abrupt interface between two stoichiometric slabs in vacuum, at 0 K, with the film strained to the substrate. Each crystal was relaxed beforehand in r²SCAN+rVV10 in VASP. The learned potential PET-MAD ranked its faces and endings, and with D3 chose the arrangement, and but for a ferromagnet set the film's thinning and inner displacements and each slab's far face, which DFT holds as they are. r²SCAN+rVV10 in our DFT code (PAW, 480 eV, dipole correction) relaxed up to 6 Å on each side of the interface, and the same atoms of each slab alone, for up to three pairs of endings. The values are those of the pair with the highest work of separation less what its two cuts cost in the potential. Band edges are those of the unstrained bulk crystals in HSE06, plus any spin–orbit shift from r²SCAN in VASP, lined up by the atoms' potentials in each slab's middle, and followed to the interface along any field there.", "check_against_measurements": {"summary": "The barriers were compared with published measurements on 249 pairs, whatever face was measured and with a pair's two barriers related by its measured gap, and were 0.45 eV off for electrons and 0.53 for holes (root mean square), with the largest misses on wide gaps. Their differences between two substrates under one metal beat predicting none, though for electrons only narrowly without the gaps of over 5 eV, but those between two metals on one substrate didn't: they were 0.44 eV off against 0.38, though 70% of those measured at 0.2 eV or more had the right sign. The works were compared with those of 62 pairs, mostly from liquid drops on ceramics or glass and then raised by 28% (the median by which the solid metals' calculated surface energies exceed their liquids' measured surface tensions), and were 0.76 J/m² too high on average, most of all on nitrides, SiC and diamond, and their differences were worse than predicting none (1.04 against 0.54 J/m²). The dipole is unchecked. Where two metals' barriers were calculated to differ by 0.65 eV or more, the measured difference was typically a third of that, so a ranking of metals is the calculation's, and may not hold in real contacts. The 25 electron barriers that were calculated at 0.6 eV or less, with 1.5 eV or more for holes, were 0.5 eV too low on average. About a fifth of the library was added after this comparison: most of its magnets, ordered alloys and semimetals, every crystal of over 24 atoms, and those with Pr, Nd or a noble gas. Eleven electron barriers with those metals, seven of them Cr's, were then 0.77 eV off, or 0.43 without Cr on BN, which was 2.2 eV too low. Three more were stopped unfinished.", "properties": {"electron barrier": {"bar": "missed, with an error in a change of substrate of 0.63 eV, against a bar of 0.40 and 1.31 for predicting no change", "least_change_taken_as_resolved": "0.65 eV"}, "hole barrier": {"bar": "missed, with an error in a change of substrate of 0.80 eV, against a bar of 0.40 and 1.71 for predicting no change", "least_change_taken_as_resolved": "0.8 eV"}}, "failed": {"a barrier's change between two metals on one substrate": "an error of 0.44 eV, against a bar of 0.40 and 0.38 for predicting no change", "work of separation": "an error in a change of 1.04 J/m², against a bar of 0.45 and 0.54 for predicting no change"}}, "warnings": ["Nothing tests whether the two crystals would react, or whether this interface could be grown. Other faces, endings or oxygen contents can give very different values."], "caution": "Some of these results are doubtful; see the notes after them.", "substrate": {"formula": "ZnGa2S4", "space_group": "I-4", "lattice_lengths_A": [5.279, 5.279, 10.337], "face": "(100)", "cells_in_the_ending": 1, "outer_planes_before_relaxing": "S₂, ZnGa₂ at 1.4 Å, S₄ at 2.7 Å", "hse06_gap_eV": 3.57, "spin_orbit_coupling_included": true, "bare_ionisation_energy_eV": 7.73, "bare_electron_affinity_eV": 4.15}, "film": {"formula": "Ti2AlC", "space_group": "P6_3/mmc", "lattice_lengths_A": [3.052, 3.052, 13.682], "face": "(0001)", "cells_in_the_ending": 1, "outer_planes_before_relaxing": "Ti, C at 1.1 Å, Ti at 2.3 Å", "bare_work_function_eV": 4.79}, "fit": "14 cells of Ti₂AlC(0001) on 2 of ZnGa₂S₄(100), with [1-100] along [010], in 109.1 Å² and 210 atoms; the film is strained by −0.1% and −3.2% in the plane and +1.0% along its normal", "values": {"electron_barrier_eV": 1.84, "hole_barrier_eV": 1.73, "work_of_separation_J_per_m2": 2.77, "shortest_distance_across_A": 2.29, "interface_dipole_eV": -1.21}, "standard_errors": {}, "definitions": {"electron_barrier_eV": "The substrate's conduction edge less the Fermi level.", "hole_barrier_eV": "The Fermi level less the substrate's valence edge.", "work_of_separation_J_per_m2": "The energy to part the interface into two relaxed slabs, with the film still strained.", "shortest_distance_across_A": "The shortest distance between an atom of the substrate and one of the film.", "interface_dipole_eV": "How far joining raises the film's levels against the substrate's, from where a common vacuum level puts them."}, "search": ["the learned potential PET-MAD, with D3's dispersion, relaxed 32 placings of 2 pairs of endings, and has a work of separation of 2.90 J/m² for this one", "ZnGa₂S₄ ends, before relaxing and in one cell of its face, in S₂, ZnGa₂ at 1.4 Å, S₄ at 2.7 Å", "Ti₂AlC ends, before relaxing and in one cell of its face, in Ti, C at 1.1 Å, Ti at 2.3 Å"], "other_endings": [], "bonding": "shortest distance across 2.29 Å (Ti–S, the film's atom first); contacts within 1.17 times their covalent radii and 0.7 Å of both atoms' shortest: Ti–S 11.0 per nm² at 2.29–2.65 Å, Ti–Zn 4.6 per nm² at 2.70–3.08 Å, Ti–Ga 6.4 per nm² at 2.76–3.13 Å", "structure": {"cell_A": [[5.279, 0.0, 0.0], [0.0, 20.673, 0.0], [0.0, 0.0, 44.8]], "symbols": "S S Zn Ga Ga S S S S Zn Ga Ga S S S S Zn Ga Ga S S S S Zn Ga Ga S S S S Zn Ga Ga S S S S Zn Ga Ga S S S S Zn Ga Ga S S S S Zn Ga Ga S S S S Zn Ga Ga S S S S Zn Ga Ga S S S S Zn Ga Ga S S S S Zn Ga Ga S S S S Zn Ga Ga S S S S Zn Ga Ga S S Al Ti C Ti Al Ti C Ti Al Ti C Ti Al Ti C Ti Al Ti C Ti Al Ti C Ti Al Ti C Ti Al Ti C Ti Al Ti C Ti Al Ti C Ti Al Ti C Ti Al Ti C Ti Al Ti C Ti Al Ti C Ti Al Ti C Ti Al Ti C Ti Al Ti C Ti Al Ti C Ti Al Ti C Ti Al Ti C Ti Al Ti C Ti Al Ti C Ti Al Ti C Ti Al Ti C Ti Al Ti C Ti Al Ti C Ti Al Ti C Ti Al Ti C Ti", "substrate_atoms": 98, "positions_from_the_learned_potential_A": [[1.37, 1.21, 6.65], [3.92, 3.96, 6.77], [0.3, 0.4, 8.38], [4.95, 4.75, 8.49], [2.6, 2.52, 7.89], [3.95, 6.54, 9.41], [1.38, 8.98, 9.45], [1.37, 3.78, 9.5], [3.9, 1.4, 9.51], [2.62, 5.21, 10.83], [2.67, 20.67, 10.8], [0.02, 7.77, 10.81], [1.31, 1.34, 12.07], [4.01, 3.83, 12.11], [3.91, 8.98, 12.14], [1.33, 6.54, 12.2], [5.28, 0.0, 13.45], [5.28, 5.17, 13.45], [2.64, 2.58, 13.45], [3.94, 6.52, 14.71], [1.38, 8.98, 14.75], [1.26, 3.81, 14.78], [3.98, 1.36, 14.83], [2.64, 5.17, 16.09], [2.64, 0.0, 16.09], [5.28, 7.75, 16.09], [1.3, 1.36, 17.35], [4.02, 3.81, 17.39], [3.9, 8.98, 17.42], [1.34, 6.52, 17.47], [5.28, 0.0, 18.73], [5.28, 5.17, 18.73], [2.64, 2.58, 18.73], [3.94, 6.53, 19.95], [1.34, 9.03, 20.07], [1.29, 3.84, 20.08], [4.0, 1.34, 20.09], [2.6, 5.26, 21.4], [2.64, 20.57, 21.21], [5.28, 7.71, 21.34], [1.42, 1.14, 22.57], [4.22, 4.08, 22.61], [3.86, 8.88, 22.58], [1.27, 6.57, 22.91], [2.54, 18.47, 24.29], [5.0, 5.48, 24.36], [3.06, 2.35, 23.38], [1.65, 3.21, 25.02], [4.31, 1.18, 24.95], [1.37, 11.55, 6.65], [3.92, 14.29, 6.77], [0.3, 10.74, 8.38], [4.95, 15.08, 8.49], [2.6, 12.86, 7.89], [3.95, 16.88, 9.41], [1.38, 19.32, 9.45], [1.37, 14.12, 9.5], [3.9, 11.73, 9.51], [2.62, 15.55, 10.83], [2.67, 10.33, 10.8], [0.02, 18.11, 10.81], [1.31, 11.68, 12.07], [4.01, 14.17, 12.11], [3.91, 19.32, 12.14], [1.33, 16.88, 12.2], [5.28, 10.34, 13.45], [5.28, 15.5, 13.45], [2.64, 12.92, 13.45], [3.94, 16.86, 14.71], [1.38, 19.32, 14.75], [1.26, 14.15, 14.78], [3.98, 11.69, 14.83], [2.64, 15.5, 16.09], [2.64, 10.34, 16.09], [5.28, 18.09, 16.09], [1.3, 11.69, 17.35], [4.02, 14.15, 17.39], [3.9, 19.32, 17.42], [1.34, 16.86, 17.47], [5.28, 10.34, 18.73], [5.28, 15.5, 18.73], [2.64, 12.92, 18.73], [3.91, 16.8, 20.03], [1.37, 19.22, 19.89], [1.26, 14.14, 20.1], [3.99, 11.73, 20.12], [2.59, 15.46, 21.47], [2.68, 10.37, 21.38], [5.26, 18.11, 21.29], [1.7, 11.4, 23.18], [4.13, 14.35, 22.79], [4.01, 19.42, 22.64], [1.24, 16.97, 22.8], [2.05, 9.16, 24.39], [4.73, 16.06, 24.29], [3.24, 12.81, 24.31], [1.5, 14.6, 24.97], [4.45, 10.27, 25.11], [1.7, 20.54, 38.15], [0.79, 1.35, 35.9], [5.19, 20.54, 34.72], [1.66, 20.55, 33.56], [0.77, 1.35, 31.3], [1.65, 20.55, 28.99], [5.19, 20.55, 27.82], [0.76, 1.43, 26.65], [1.7, 2.82, 38.15], [0.79, 4.3, 35.9], [5.19, 2.82, 34.72], [1.66, 2.83, 33.56], [0.77, 4.31, 31.3], [1.67, 2.82, 29.04], [5.18, 2.83, 27.86], [0.79, 4.36, 26.81], [4.34, 1.35, 38.15], [3.43, 2.83, 35.9], [2.55, 1.35, 34.72], [4.3, 1.35, 33.56], [3.41, 2.83, 31.3], [4.3, 1.34, 29.02], [2.54, 1.35, 27.83], [3.4, 2.81, 26.71], [1.7, 5.78, 38.15], [0.79, 7.26, 35.9], [5.19, 5.78, 34.72], [1.66, 5.78, 33.56], [0.77, 7.26, 31.3], [1.66, 5.79, 29.05], [5.17, 5.82, 27.92], [0.81, 7.26, 26.66], [4.34, 4.3, 38.15], [3.43, 5.78, 35.9], [2.55, 4.3, 34.72], [4.3, 4.3, 33.56], [3.41, 5.78, 31.3], [4.3, 4.3, 29.05], [2.55, 4.32, 27.9], [3.48, 5.78, 26.73], [1.7, 8.73, 38.15], [0.79, 10.21, 35.9], [5.19, 8.73, 34.72], [1.66, 8.73, 33.56], [0.77, 10.21, 31.3], [1.68, 8.71, 29.05], [5.21, 8.72, 27.88], [0.79, 10.18, 26.78], [4.34, 7.25, 38.15], [3.43, 8.73, 35.9], [2.55, 7.25, 34.72], [4.3, 7.26, 33.56], [3.41, 8.74, 31.3], [4.29, 7.27, 29.04], [2.54, 7.24, 27.85], [3.44, 8.77, 26.73], [1.7, 11.68, 38.15], [0.79, 13.16, 35.9], [5.19, 11.68, 34.72], [1.66, 11.69, 33.56], [0.77, 13.17, 31.3], [1.68, 11.68, 29.06], [5.2, 11.67, 27.93], [0.79, 13.15, 26.75], [4.34, 10.21, 38.15], [3.43, 11.69, 35.9], [2.55, 10.21, 34.72], [4.3, 10.21, 33.56], [3.41, 11.69, 31.3], [4.32, 10.19, 29.08], [2.58, 10.2, 27.92], [3.49, 11.67, 26.79], [1.7, 14.64, 38.15], [0.79, 16.12, 35.9], [5.19, 14.64, 34.72], [1.66, 14.64, 33.56], [0.77, 16.12, 31.3], [1.66, 14.65, 29.04], [5.18, 14.62, 27.85], [0.78, 16.09, 26.73], [4.34, 13.16, 38.15], [3.43, 14.64, 35.9], [2.55, 13.16, 34.72], [4.3, 13.16, 33.56], [3.41, 14.64, 31.3], [4.3, 13.18, 29.05], [2.53, 13.17, 27.89], [3.37, 14.6, 26.68], [1.7, 17.59, 38.15], [0.79, 19.07, 35.9], [5.19, 17.59, 34.72], [1.66, 17.59, 33.56], [0.77, 19.07, 31.3], [1.67, 17.58, 29.02], [5.2, 17.6, 27.85], [0.83, 19.06, 26.69], [4.34, 16.11, 38.15], [3.43, 17.59, 35.9], [2.55, 16.11, 34.72], [4.3, 16.12, 33.56], [3.41, 17.6, 31.3], [4.3, 16.11, 29.02], [2.55, 16.11, 27.84], [3.47, 17.58, 26.7], [4.34, 19.07, 38.15], [3.43, 20.55, 35.9], [2.55, 19.07, 34.72], [4.3, 19.07, 33.56], [3.41, 20.55, 31.3], [4.3, 19.07, 29.01], [2.54, 19.05, 27.86], [3.42, 20.53, 26.7]], "relaxed_positions_A": [[1.37, 1.21, 6.65], [3.92, 3.96, 6.77], [0.3, 0.4, 8.38], [4.95, 4.75, 8.49], [2.6, 2.52, 7.89], [3.95, 6.54, 9.41], [1.38, 8.98, 9.45], [1.37, 3.78, 9.5], [3.9, 1.4, 9.51], [2.62, 5.21, 10.83], [2.67, 20.67, 10.8], [0.02, 7.77, 10.81], [1.31, 1.34, 12.07], [4.01, 3.83, 12.11], [3.91, 8.98, 12.14], [1.33, 6.54, 12.2], [5.28, 0.0, 13.45], [5.28, 5.17, 13.45], [2.64, 2.58, 13.45], [3.94, 6.52, 14.71], [1.38, 8.98, 14.75], [1.26, 3.81, 14.78], [3.98, 1.36, 14.83], [2.64, 5.17, 16.09], [2.64, 0.0, 16.09], [5.28, 7.75, 16.09], [1.3, 1.36, 17.35], [4.02, 3.81, 17.39], [3.9, 8.98, 17.42], [1.34, 6.52, 17.47], [5.28, 0.0, 18.73], [5.28, 5.17, 18.73], [2.64, 2.58, 18.73], [3.94, 6.54, 19.95], [1.35, 9.1, 20.15], [1.27, 3.82, 20.07], [4.0, 1.36, 20.08], [2.64, 5.19, 21.35], [2.62, 20.57, 21.18], [5.25, 7.77, 21.35], [1.4, 1.12, 22.55], [4.22, 4.05, 22.61], [3.79, 8.82, 22.66], [1.2, 6.45, 22.83], [2.66, 18.62, 24.33], [4.91, 5.46, 24.41], [3.05, 2.31, 23.36], [1.7, 3.24, 25.01], [4.32, 1.17, 24.95], [1.37, 11.55, 6.65], [3.92, 14.29, 6.77], [0.3, 10.74, 8.38], [4.95, 15.08, 8.49], [2.6, 12.86, 7.89], [3.95, 16.88, 9.41], [1.38, 19.32, 9.45], [1.37, 14.12, 9.5], [3.9, 11.73, 9.51], [2.62, 15.55, 10.83], [2.67, 10.33, 10.8], [0.02, 18.11, 10.81], [1.31, 11.68, 12.07], [4.01, 14.17, 12.11], [3.91, 19.32, 12.14], [1.33, 16.88, 12.2], [5.28, 10.34, 13.45], [5.28, 15.5, 13.45], [2.64, 12.92, 13.45], [3.94, 16.86, 14.71], [1.38, 19.32, 14.75], [1.26, 14.15, 14.78], [3.98, 11.69, 14.83], [2.64, 15.5, 16.09], [2.64, 10.34, 16.09], [5.28, 18.09, 16.09], [1.3, 11.69, 17.35], [4.02, 14.15, 17.39], [3.9, 19.32, 17.42], [1.34, 16.86, 17.47], [5.28, 10.34, 18.73], [5.28, 15.5, 18.73], [2.64, 12.92, 18.73], [3.92, 16.83, 20.0], [1.39, 19.23, 19.85], [1.27, 14.17, 20.1], [3.96, 11.7, 20.14], [2.58, 15.51, 21.47], [2.62, 10.45, 21.55], [5.28, 18.13, 21.27], [1.7, 11.76, 23.14], [4.19, 14.55, 22.82], [4.04, 19.47, 22.58], [1.29, 17.08, 22.82], [2.57, 7.62, 24.41], [4.79, 16.25, 24.31], [3.32, 12.95, 24.25], [1.46, 14.62, 24.99], [4.44, 10.29, 25.08], [1.67, 20.51, 38.16], [0.76, 1.31, 35.91], [5.16, 20.51, 34.74], [1.64, 20.51, 33.58], [0.75, 1.31, 31.31], [1.65, 20.52, 29.01], [5.18, 20.5, 27.8], [0.76, 1.38, 26.65], [1.67, 2.79, 38.16], [0.76, 4.26, 35.91], [5.16, 2.79, 34.74], [1.64, 2.79, 33.58], [0.75, 4.27, 31.31], [1.66, 2.78, 29.04], [5.19, 2.79, 27.86], [0.78, 4.33, 26.8], [4.31, 1.31, 38.16], [3.4, 2.79, 35.91], [2.52, 1.31, 34.74], [4.28, 1.31, 33.58], [3.38, 2.79, 31.31], [4.3, 1.3, 29.01], [2.55, 1.31, 27.82], [3.4, 2.79, 26.72], [1.67, 5.74, 38.16], [0.76, 7.22, 35.91], [5.16, 5.74, 34.74], [1.64, 5.74, 33.58], [0.75, 7.22, 31.31], [1.65, 5.76, 29.06], [5.15, 5.78, 27.91], [0.81, 7.22, 26.72], [4.31, 4.26, 38.16], [3.4, 5.74, 35.91], [2.52, 4.26, 34.74], [4.28, 4.27, 33.58], [3.38, 5.74, 31.31], [4.29, 4.26, 29.05], [2.54, 4.28, 27.9], [3.42, 5.77, 26.71], [1.67, 8.69, 38.16], [0.76, 10.17, 35.91], [5.16, 8.69, 34.74], [1.64, 8.7, 33.58], [0.75, 10.17, 31.31], [1.66, 8.7, 29.04], [5.19, 8.69, 27.86], [0.77, 10.15, 26.72], [4.31, 7.22, 38.16], [3.4, 8.69, 35.91], [2.52, 7.22, 34.74], [4.28, 7.22, 33.58], [3.38, 8.7, 31.31], [4.28, 7.24, 29.04], [2.53, 7.22, 27.88], [3.42, 8.73, 26.72], [1.67, 11.65, 38.16], [0.76, 13.12, 35.91], [5.16, 11.65, 34.74], [1.64, 11.65, 33.58], [0.75, 13.13, 31.31], [1.66, 11.65, 29.05], [5.18, 11.63, 27.9], [0.76, 13.13, 26.73], [4.31, 10.17, 38.16], [3.4, 11.65, 35.91], [2.52, 10.17, 34.74], [4.28, 10.17, 33.58], [3.38, 11.65, 31.31], [4.3, 10.17, 29.07], [2.56, 10.18, 27.88], [3.47, 11.64, 26.74], [1.67, 14.6, 38.16], [0.76, 16.08, 35.91], [5.16, 14.6, 34.74], [1.64, 14.6, 33.58], [0.75, 16.08, 31.31], [1.64, 14.6, 29.05], [5.17, 14.59, 27.85], [0.8, 16.06, 26.75], [4.31, 13.12, 38.16], [3.4, 14.6, 35.91], [2.52, 13.12, 34.74], [4.28, 13.13, 33.58], [3.38, 14.6, 31.31], [4.28, 13.13, 29.04], [2.51, 13.13, 27.87], [3.35, 14.56, 26.69], [1.67, 17.55, 38.16], [0.76, 19.03, 35.91], [5.16, 17.55, 34.74], [1.64, 17.56, 33.58], [0.75, 19.03, 31.31], [1.65, 17.55, 29.04], [5.19, 17.57, 27.86], [0.83, 19.0, 26.7], [4.31, 16.08, 38.16], [3.4, 17.55, 35.91], [2.52, 16.08, 34.74], [4.28, 16.08, 33.58], [3.38, 17.56, 31.31], [4.29, 16.07, 29.03], [2.55, 16.07, 27.86], [3.45, 17.55, 26.73], [4.31, 19.03, 38.16], [3.4, 20.51, 35.91], [2.52, 19.03, 34.74], [4.28, 19.03, 33.58], [3.38, 20.51, 31.31], [4.3, 19.04, 29.02], [2.53, 19.02, 27.88], [3.42, 20.47, 26.69]], "largest_force_eV_per_A": 0.053}, "notes_on_the_results": {"known_limit": "An outer plane is only partly filled on ZnGa₂S₄(100) (which keeps S₂ of a plane of S₄). Such a face's bare levels may be far from a real surface's, and so may the line-up where the crystals hardly bond. The crystals have begun to react or mix, which the values include, where atoms have lost at least half of their shortest bonds to their own crystal and are bonded to the other: 1 S of ZnGa₂S₄ (from Ga to Ti) and 2 S of ZnGa₂S₄ (from Zn to Ti). Against measurements of liquid metals on crystals with a gap, this method's works of separation did worse than predicting no change. They are those of ideal, clean faces, and can be many times the measured ones, above all on diamond, SiC and nitrides. Our DFT code often warns that a k-mesh, which is shifted off Γ, lacks the crystal's symmetry. For 107 bulk crystals with that warning, the HSE06 gaps were within 0.1 eV of VASP's. Its effect on the slabs is untested.", "warnings": ["The interface has rearranged, moving an atom of Zn in ZnGa₂S₄ by 3.8 Å. The work includes that, and another search could end elsewhere."]}, "run_times": ["structure search with the learned potential PET-MAD and D3 (210 atoms): 366 s on 16 vCPUs (AMD EPYC).", "r²SCAN+rVV10 potentials and edges of a bulk crystal in our DFT code (7 atoms): 5 s on 16 vCPUs (AMD EPYC).", "HSE06 band edges of a bulk crystal in our DFT code (7 atoms): 12 s on 16 vCPUs (AMD EPYC).", "r²SCAN+rVV10 relaxation of a slab in our DFT code, 3 runs (98 to 210 atoms): 132 to 2,144 s each on 16 vCPUs (AMD EPYC, Intel Xeon).", "r²SCAN+rVV10 single point of a slab in our DFT code (210 atoms): 301 s on 60 vCPUs (AMD EPYC).", "r²SCAN+rVV10 single point of a slab in our DFT code, 2 runs (98 to 112 atoms): 120 to 146 s each on 16 vCPUs (AMD EPYC, Intel Xeon)."]}